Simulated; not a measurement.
{"formula": "Ba3CaRh2O9", "space_group": "C2/c", "property": "a calculation that gave no result", "of": {"calculation": "the electrons' response", "settings": {"functional": "hse06"}}, "method": {"name": "the electrons' response in HSE06, for the crystal as relaxed in r²SCAN", "program": "dft"}, "notes": ["The remaining notes are on the crystal's structure and ground state.", "Without a U, r²SCAN can turn an insulating oxide or halide with moments into a metal.", "r²SCAN can give a metal moments that are too large, or that the real one lacks, and can choose the wrong order."], "caution": "The crystal's structure or ground state is in some doubt; see the notes after the results.", "structure": {"cell": {"a": 5.895, "b": 10.191, "c": 14.636, "beta": 91.43}, "sites": [["Ba", "4e", 0, 0.0027, 0.25], ["Ba", "8f", 0.0059, 0.3329, 0.5906], ["Ca", "4a", 0, 0, 0], ["Rh", "8f", 0.0117, 0.334, 0.1587], ["O", "4e", 0, 0.4834, 0.25], ["O", "8f", 0.0222, 0.1775, 0.0887], ["O", "8f", 0.2103, 0.4109, 0.4204], ["O", "8f", 0.223, 0.2599, 0.2572], ["O", "8f", 0.256, 0.4111, 0.0959]], "relaxed_in": "r²SCAN", "starting_structure": "a guess, made by putting other elements into another crystal's structure, and relaxing or resizing it with learned potentials"}, "ground_state": {"method": "r²SCAN", "program": "dft", "energy_above_hull_meV_per_atom": 0, "magnetic_order": "ferromagnetic", "kind_of_order_is_decided_in_this_method": false}, "notes_on_the_results": {"notes": ["The electrons, or their response, did not reach self-consistency.", "The remaining notes are on the crystal's structure and ground state.", "Learned potentials relaxed some other structures of this formula and put them higher, and DFT didn't calculate them, so one may still be lower.", "The magnetic order is undecided, since the lowest states are too close to rank with confidence.", "The ground state leaves out spin–orbit coupling, which is strong on Rh, and can change or remove the moments, and with them the order and any gap."]}, "run_times": {"this_calculation": ["HSE06 single point (30 atoms, 24 k-points, spin-polarised): 2.4 min on 16 vCPUs (Intel Xeon).", "HSE06 DFPT permittivity and Born charges with their ground state, stopped by an error, 2 runs (30 atoms, 24 k-points, spin-polarised): 51 to 54 min each on 32 vCPUs (Intel Xeon).", "Together these used 56 vCPU-hours."]}}